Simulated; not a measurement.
{"property": "segregation of a dopant, solute or vacancy to a planar fault", "host": "GaP", "host_structure": "zinc-blende", "fault": "coherent twin boundary on (1 1 1)", "guest": "a vacancy of P, at a charge of +1", "series": ["Guests on sites of P at the coherent twin boundary on (1 1 1) in zinc-blende GaP"], "definition": "A segregation energy is that of the cell with the guest at a site, less that with it at the reference, 8.3 Å from the fault's middle. A negative one means that the fault binds the guest. The twin is a rotated one, which keeps the crystal's polarity. The cell has a uniform background of opposite charge, and no free carriers. The record is for this charge alone, which needn't be the stable one. The fault is polar: in r²SCAN an electron's potential energy steps by −0.003 eV across it, as the height rises towards the cation face. So a positive guest lies 0.003 eV higher anywhere above the fault, until free carriers screen the step. Its energies are shifted to count from the crystal on the other side, with the repeated cell's own field taken out. Every method takes r²SCAN's step, so they agree more than they otherwise would. ", "method": "r²SCAN in VASP 6.6.1, with plane waves and PAW, in a fixed periodic cell of 288 sites, in which the faults lie 19 Å apart and the guest 13.4 Å from its images. The learned potential PET-MAD, which knows no charge, relaxed 18 starts, with the guest or its neighbours pushed off each site. r²SCAN relaxed every atom, from each ideal site, shaken and without symmetry. It took the PAW files P and Ga, and our own optimiser moved the atoms. Any Bader charges are critic2's, on VASP's grid, and any moments are within the PAW spheres. The plane waves had a cutoff of 350 eV, with Gaussian smearing of 0.01 eV, and energies are taken to zero width. The k-mesh was 2×2×1, shifted off Γ. Each final structure was run with and without spin, unless it had closed shells and a gap of over 0.4 eV, and the lower state kept. HSE06 and PBEsol repeated the main sites as single points on r²SCAN's structures, at 350 and 350 eV. The structures were scaled by 1.001 for PBEsol, which brings the pure host to that functional's own volume. HSE06 began from r²SCAN's spin, at the one k-point (¼, ¼, ¼) and with a coarser grid for the orbitals, and its energies add r²SCAN's change from those to its own mesh and grid. There is no spin–orbit coupling, and no vibration or temperature. Neighbours are listed out to 2.89 Å, or to 1.22 times the nearest one's distance if that is more. The clean fault's and the perfect crystal's values are from smaller cells, with their own meshes and cutoffs. VASP's warning BRMIX is harmless where it comes from starting a charged cell with neutral atoms' densities.", "known_errors": "No segregation energy has been checked against a measurement. Wider or longer cells moved ten guests' energies by 0.003 eV (3%) on average, and at most by 0.019. A search with about three times the starts, and harder shakes, changed one of 32 cases drawn at random by over 0.01 eV: an interstitial H, by 0.08. None of those guests had a lone pair. Any checks and tests that are quoted were made in another program, our DFT code, on like cells. On 33 cases in semiconductors, the two programs' segregation energies differed on average by 0.005 eV (2%) in r²SCAN and 0.004 (2%) in HSE06, and at most by 0.04 of 1.5 eV.", "segregation_energy_on_the_site_nearest_the_fault's_middle_eV": {"r2SCAN": -0.014, "HSE06": -0.017, "PBEsol": -0.018}, "agreement": "The methods agree on the sign. They span 0.004, or 24% of their mean size.", "lowest_site_near_the_fault": {"height_ang": -1.98, "segregation_energy_eV": {"r2SCAN": -0.049, "HSE06": -0.051, "PBEsol": -0.047}}, "sites": [{"height_ang": 1.19, "segregation_energy_eV": {"r2SCAN": -0.014, "HSE06": -0.017, "PBEsol": -0.018}, "r2SCAN": {"without_the_guest": {"stacking": "hexagonal", "neighbours_ang": "3 Ga at 2.368, 1 Ga at 2.378"}, "neighbours_ang": "1 Ga at 2.298, 1 Ga at 2.338, 1 Ga at 2.345, 1 Ga at 2.353", "gap_on_a_mesh_that_misses_the_band_edges_eV": 1.2}}, {"height_ang": -1.98, "segregation_energy_eV": {"r2SCAN": -0.049, "HSE06": -0.051, "PBEsol": -0.047}, "r2SCAN": {"without_the_guest": {"stacking": "cubic", "neighbours_ang": "4 Ga at 2.368"}, "neighbours_ang": "2 Ga at 2.271, 1 Ga at 2.275, 1 Ga at 2.573", "gap_on_a_mesh_that_misses_the_band_edges_eV": 1.23}}, {"height_ang": 4.35, "segregation_energy_eV": {"r2SCAN": 0.013}, "r2SCAN": {"without_the_guest": {"stacking": "cubic", "neighbours_ang": "4 Ga at 2.367"}, "neighbours_ang": "1 Ga at 2.173, 1 Ga at 2.326, 1 Ga at 2.358, 1 Ga at 2.477", "gap_on_a_mesh_that_misses_the_band_edges_eV": 1.19}}, {"height_ang": -5.14, "segregation_energy_eV": {"r2SCAN": 0.002}, "r2SCAN": {"without_the_guest": {"stacking": "cubic", "neighbours_ang": "4 Ga at 2.367"}, "neighbours_ang": "1 Ga at 2.297, 2 Ga at 2.338, 1 Ga at 2.363", "gap_on_a_mesh_that_misses_the_band_edges_eV": 1.22}}, {"height_ang": 7.5, "segregation_energy_eV": {"r2SCAN": 0.004}, "r2SCAN": {"without_the_guest": {"stacking": "cubic", "neighbours_ang": "4 Ga at 2.367"}, "neighbours_ang": "1 Ga at 2.310, 1 Ga at 2.334, 1 Ga at 2.341, 1 Ga at 2.350", "gap_on_a_mesh_that_misses_the_band_edges_eV": 1.22}}, {"height_ang": -8.29, "role": "the reference", "stands_at_eV": 0.0, "r2SCAN": {"without_the_guest": {"stacking": "cubic", "neighbours_ang": "4 Ga at 2.367"}, "neighbours_ang": "1 Ga at 2.289, 1 Ga at 2.323, 1 Ga at 2.346, 1 Ga at 2.371", "gap_on_a_mesh_that_misses_the_band_edges_eV": 1.22}}], "clean_fault_r2SCAN": {"energy_mJ_per_m2": 20.4, "expansion_along_the_normal_ang": 0.013, "volume_for_each_site_ang3": 20.43}, "perfect_crystal_r2SCAN": {"space_group": "F-43m (216)", "unstrained_cell_to_which_the_indices_refer": {"a_ang": 5.466, "b_ang": 5.466, "c_ang": 5.466, "alpha": 90.0, "beta": 90.0, "gamma": 90.0}, "bulk_modulus_at_fixed_shape_and_sites_GPa": 91, "unstrained_gap_on_its_own_denser_mesh_eV": 1.9}, "structures_r2SCAN": {"about": "The atoms are those nearest the guest, in Å from it, with z along the fault's normal.", "cell_ang": [[11.596, -6.695, 0.0], [0.0, 13.39, 0.0], [0.0, 0.0, 37.899]], "at_a_height_of_1.19_ang": ["Ga -1.878 1.084 0.760", "Ga -0.019 0.009 -2.338", "Ga -0.015 -2.210 0.783", "Ga 1.914 1.120 0.786", "P -1.907 1.102 3.122", "P 1.921 -3.306 -0.006", "P 3.826 -0.010 -0.007", "P 1.910 1.117 -3.124", "P -0.013 -2.216 -3.124", "P -0.005 -2.198 3.136", "P 1.902 1.105 3.138", "P -1.910 3.326 -0.005", "P -3.836 -0.008 -0.006", "P 1.895 3.340 -0.007", "P -1.944 -3.311 -0.007", "P -1.942 1.119 -3.129"], "at_the_reference": ["Ga 0.003 2.158 0.763", "Ga 0.002 0.009 -2.322", "Ga 1.918 -1.099 0.785", "Ga -1.937 -1.114 0.794", "P 0.001 -2.213 -3.111", "P 0.002 2.196 3.123", "P -1.918 3.309 -0.005", "P -1.923 1.113 -3.115", "P 1.922 3.311 -0.005", "P 1.925 1.114 -3.116", "P 1.907 -1.100 3.136", "P 1.908 -3.323 -0.005", "P -1.906 -1.101 3.142", "P -1.908 -3.328 -0.007", "P 3.839 0.013 -0.007", "P -3.841 0.013 -0.008"]}, "run_times": ["r²SCAN relaxation of the perfect crystal, in VASP (2 atoms): 101 s on 16 vCPUs (AMD EPYC).", "r²SCAN relaxation of a fault, with single points of it and of the perfect crystal, in VASP, 2 runs (24 to 44 atoms): 534 to 1,458 s each on 32 vCPUs (AMD EPYC).", "a search of a guest's sites and forms on the learned potential PET-MAD (288 atoms): 74 s on 16 vCPUs (Intel Xeon).", "r²SCAN runs of the wide cell without a guest, in VASP, 2 runs (288 atoms): 768 to 5,786 s each on 32 vCPUs (AMD EPYC, Intel Xeon).", "r²SCAN relaxation and single point of a guest at one site, in VASP, 6 runs (287 atoms): 3,701 to 10,033 s each on 32 vCPUs (AMD EPYC, Intel Xeon).", "HSE06 single points on r²SCAN's structures, in VASP, 3 runs (287 atoms): 4,583 to 5,884 s each on 32 vCPUs (AMD EPYC, Intel Xeon).", "PBEsol search for the perfect crystal's volume, in VASP (2 atoms): 11 s on 16 vCPUs (AMD EPYC).", "PBEsol single points on r²SCAN's structures, in VASP, 3 runs (287 atoms): 548 to 914 s each on 32 vCPUs (AMD EPYC, Intel Xeon)."]}